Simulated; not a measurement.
{"series": "The (10-10) films of TaN (WC type) whose faces are the two unlike sides of one cut, with the upper ending in Ta", "what_changes": "the thickness", "about": "These values are gathered from the members' own records, and the series may have further members that aren't given here. A pair of members is compared in the methods that have both. The methods disagree on it if two put it in opposite orders, each by more than any stated margin, and it's otherwise too close to tell if one is within that margin. Signs are counted likewise. A percentage is null where the mean size is within the margin. Agreement between methods doesn't show that they're right.", "quantities": [{"quantity": "the ballistic conductance per area along [0001], in 1/(fΩ m²)"}, {"quantity": "the ballistic conductance per area along [1-210], in 1/(fΩ m²)"}, {"quantity": "the excess energy over the bulk and any surplus element, for the nominal surface, as a mean of both faces, in J/m²", "methods_and_checks": ["Plane-wave DFT in VASP, for perfect, free-standing cuts through the crystal, relaxed in r²SCAN in their shortest repeat, and scaled to each other method's lattice. PBEsol+SOC has spin–orbit coupling. Sizes are nominal. The ballistic conductance counts the open channels at 300 K, and isn't a resistivity. It hasn't been checked against measurements."], "members": [{"member": "0.51 nm, of Ta2N2", "note": "A start with moments didn't settle or gave no result, so a lower magnetic state may be missed.", "r²SCAN": 3.01, "PBEsol": 3.01, "RPBE": 2.48}, {"member": "0.76 nm, of Ta3N3", "r²SCAN": 2.98, "PBEsol": 2.98, "RPBE": 2.45}, {"member": "1.27 nm, of Ta5N5", "note": "It has moments in r²SCAN, unlike the bulk in these runs. r²SCAN tends to overestimate a metal's moments, so they may be too large or spurious. The methods differ by over half on the largest moment, which is part of their spread. In r²SCAN two starts ended in different states of the spins, and this is the lowest that we found.", "r²SCAN": 3.04, "PBEsol": 3.03, "RPBE": 2.5}, {"member": "1.78 nm, of Ta7N7", "r²SCAN": 3.05, "PBEsol": 3.04, "RPBE": 2.51}, {"member": "3.05 nm, of Ta12N12", "r²SCAN": 3.05, "PBEsol": 3.04, "RPBE": 2.51}], "agreement": {"margin": 0.03, "all methods": {"on_each_member's_sign": {"agree": 5, "disagree": 0}, "on_each_pair's_order": {"agree": 3, "disagree": 0, "too_close_to_tell": 7}}, "PBEsol against r²SCAN": {"on_each_member's_sign": {"agree": 5, "disagree": 0}, "on_each_pair's_order": {"agree": 3, "disagree": 0, "too_close_to_tell": 7}, "mean_difference": -0.006, "mean_absolute_difference_as_percent_of_the_mean_size": 0.2, "mean_absolute_difference_in_changes_between_members_as_percent_of_their_mean_size": 16.7}, "RPBE against r²SCAN": {"on_each_member's_sign": {"agree": 5, "disagree": 0}, "on_each_pair's_order": {"agree": 3, "disagree": 0, "too_close_to_tell": 7}, "mean_difference": -0.536, "mean_absolute_difference_as_percent_of_the_mean_size": 17.7, "mean_absolute_difference_in_changes_between_members_as_percent_of_their_mean_size": 16.7}}}]}